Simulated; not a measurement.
{"formula": "LiCl·2H2O", "space_group": "P2_1/c", "property": "orbital make-up of the electronic states", "method": {"name": "r²SCAN+rVV10, with Löwdin's projections of the states", "program": "our DFT code", "known_error": "In our tests on 61 crystals, our DFT code and VASP agreed within 0.05 eV on a centre and 1 point on a share nine times in ten, but another choice of orbitals often changes a share by 10 to 60% of itself, and typically moves a centre by 0.1 eV, or by 0.3 for an early metal's d and 0.7 for a metal's p."}, "notes": ["Our DFT code projects the states on free atoms' orbitals, made orthogonal by Löwdin's method, and our own script averages over energy, so counts and shares are approximate.", "A shell's centre is the mean energy of the middle 80% of its filled states, over all its element's atoms, and its marks are the means around their 10% and 90% points. Its count includes its share of the bonds, so a formally empty shell has one too.", "What a shell has below the lowest energy that is counted, as in the 2s bands of N, O and F, is left out, so its count can be short.", "Energies are from the valence-band top, and states are counted down to −12 eV. A shell may have gaps between its marks, so its centre is a mean and needn't be a level. Weight in a distant band can pull a mark far out, and the centre too.", "The shares of the highest filled and the lowest empty state are means over any states that are degenerate with them. Those within 0.3 eV can differ, since a flatter band nearby can outweigh that state.", "The remaining notes are on the crystal's structure and ground state.", "The gap in r²SCAN+rVV10 is typically 20 to 30% too narrow, by our tests."], "caution": "Some of these results are doubtful; see the notes after them.", "structure": {"cell": {"a": 6.054, "b": 9.253, "c": 6, "beta": 114.37}, "sites": [["Li", "4e", 0.0063, 0.1618, 0.4585], ["O", "4e", 0.1883, 0.6935, 0.8154], ["O", "4e", 0.2134, 0.0106, 0.7117], ["H", "4e", 0.2054, 0.5948, 0.765], ["H", "4e", 0.2384, 0.0453, 0.8746], ["H", "4e", 0.3536, 0.7196, 0.9231], ["H", "4e", 0.3742, 0.5156, 0.2239], ["Cl", "4e", 0.289, 0.1267, 0.222]], "relaxed_in": "r²SCAN+rVV10", "starting_structure": "a guess, made by putting other elements into another crystal's structure, and relaxing or resizing it with learned potentials"}, "values": {"filled_shells": {"O 2p": {"electrons_per_atom": 5.0, "centre_eV": -3.61, "lower_mark_eV": -7.0, "upper_mark_eV": -0.9}, "H 1s": {"electrons_per_atom": 0.4, "centre_eV": -6.34, "lower_mark_eV": -7.2, "upper_mark_eV": -3.1}, "Cl 3p": {"electrons_per_atom": 5.7, "centre_eV": -0.52, "lower_mark_eV": -1.8, "upper_mark_eV": -0.1}}, "shares_within_0.3_eV_of_the_valence_band_top_percent": {"Cl 3p": 87, "O 2p": 11, "H 1s": 1, "the rest": 1}, "shares_within_0.3_eV_of_the_conduction_band_bottom_percent": {"H 1s": 31, "O 2p": 3, "Cl 3p": 2, "the rest": 64}, "shares_of_the_highest_filled_state_percent": {"Cl 3p": 91, "O 2p": 8, "H 1s": 1, "the rest": 1}, "shares_of_the_lowest_empty_state_percent": {"H 1s": 30, "O 2p": 2, "the rest": 68}}, "ground_state": {"method": "r²SCAN+rVV10", "program": "our DFT code", "energy_above_hull_meV_per_atom": 0, "magnetic_order": "none"}, "notes_on_the_results": {"notes": ["The rest of the states lies in shells that aren't named, such as most elements' outer s, or in no orbital, as between the atoms. At the conduction-band bottom it is so large that the named shells are a poor description. Most metals' empty p shells aren't projected on, so their neighbours' counts and shares take in part of that weight."]}, "run_times": {"this_property": ["Our DFT code, r²SCAN+rVV10 single point with density of states (32 atoms, 75 k-points, 600-point k-mesh for the density of states): 43 s on 16 vCPUs (Intel Xeon)."]}}